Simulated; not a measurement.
{"series": "Reactions of NiCl2 in the gas: exchange at Ni–Cl", "what_changes": "the other molecule", "about": "These values are gathered from the members' own records, and the series may have further members that aren't given here. A pair of members is compared in the methods that have both. The methods disagree on it if two put it in opposite orders, each by more than any stated margin, and it's otherwise too close to tell if one is within that margin. Signs are counted likewise. A percentage is null where the mean size is within the margin. Agreement between methods doesn't show that they're right.", "quantities": [{"quantity": "the reaction's enthalpy at 298 K, in kJ/mol", "methods_and_checks": ["Single points in def2-TZVPD in PySCF, on ωB97X-D3(BJ) structures (or in a few cases ωB97X-V's) that the learned potential OrbMol-v2 proposed, with harmonic thermal terms. Each is one reaction of free molecules in the gas, which was listed by rule, and the pair may react faster in another way. Against measurements on small molecules, ωB97M-V missed three of our five marks. Its reaction enthalpies are off by 7 kJ/mol on average (8%) in 27 cases with no transition metal, which passed, and by 20 (24%) in 14 with one, which missed. Its 16 rates of abstraction are off threefold on average, which passed. Its 12 other rates are off twentyfold, and their changes between like cases by 106%, which missed. The worst are its only two of transition metals: Ti(NMe2)4 with NH3 is ten million times too slow, for no known reason, and Fe(CO)4 with H2, which changes spin, 20,000 times too fast. Its 20 activation energies are off by 7 kJ/mol (42%), which missed. In that order CCSD(T), which lacks that Ti case, is off by 6%, 16%, elevenfold, eightfold and 21%. Four more cases have no calculated rate. Nearly all the rates are of silanes and germanes, and none is of Mo, W, Ru, Rh or Ir, nor of an exchange between centres, a silylation, an addition to an oxo or a transfer of O."], "members": [{"member": "NiCl2 + (CH3)2NNH2 → Ni(CH3N(CH3)NH)Cl + HCl (NiCl2 as a triplet) (Ni(CH3N(CH3)NH)Cl as a triplet)", "note": "Its own record has doubts.", "ωB97M-V": 41.3, "PW6B95-D3(BJ)": 39.2, "PBE0-D3(BJ)": 39.1, "r²SCAN-D4": 28.1}, {"member": "NiCl2 + (CH3)3CNH2 → Ni((CH3)3CNH)Cl + HCl (NiCl2 as a triplet) (Ni((CH3)3CNH)Cl as a triplet)", "note": "Its own record has doubts.", "ωB97M-V": 61.3, "PW6B95-D3(BJ)": 57.5, "PBE0-D3(BJ)": 56.0, "r²SCAN-D4": 54.6}, {"member": "NiCl2 + Al(C2H5)3 → Ni(C2H5)Cl + Al(C2H5)2Cl (NiCl2 as a triplet)", "note": "Its own record has doubts.", "ωB97M-V": -27.5, "PW6B95-D3(BJ)": -33.1, "PBE0-D3(BJ)": -24.9, "r²SCAN-D4": -52.5}, {"member": "NiCl2 + Al(CH3)3 → Ni(CH3)Cl + Al(CH3)2Cl (NiCl2 as a triplet) (Ni(CH3)Cl as a triplet)", "note": "Its own record has doubts.", "ωB97M-V": -15.4, "PW6B95-D3(BJ)": -13.0, "PBE0-D3(BJ)": -15.0, "r²SCAN-D4": -7.5}, {"member": "NiCl2 + Al(N(CH3)2)3 → Ni(N(CH3)2)Cl + Al(N(CH3)2)2Cl (NiCl2 as a triplet) (Ni(N(CH3)2)Cl as a triplet)", "note": "Its own record has doubts.", "ωB97M-V": -20.6, "PW6B95-D3(BJ)": -27.2, "PBE0-D3(BJ)": -31.8, "r²SCAN-D4": -33.9}, {"member": "NiCl2 + AlH(CH3)2 → NiHCl + Al(CH3)2Cl (NiCl2 as a triplet) (NiHCl as a triplet)", "note": "Its own record has doubts.", "ωB97M-V": -30.8, "PW6B95-D3(BJ)": -23.8, "PBE0-D3(BJ)": -27.0, "r²SCAN-D4": -17.3}, {"member": "NiCl2 + AlH3 → NiHCl + AlH2Cl (NiCl2 as a triplet) (NiHCl as a triplet)", "note": "Its own record has doubts.", "ωB97M-V": -21.5, "PW6B95-D3(BJ)": -14.8, "PBE0-D3(BJ)": -17.5, "r²SCAN-D4": -8.3}, {"member": "NiCl2 + AlI3 → NiClI + AlClI2 (NiCl2 as a triplet) (NiClI as a triplet)", "note": "Its own record has doubts.", "ωB97M-V": -27.5, "PW6B95-D3(BJ)": -28.5, "PBE0-D3(BJ)": -27.0, "r²SCAN-D4": -34.1}, {"member": "NiCl2 + BH3 → NiHCl + BH2Cl (NiCl2 as a triplet) (NiHCl as a triplet)", "note": "Its own record has doubts.", "ωB97M-V": 42.8, "PW6B95-D3(BJ)": 46.9, "PBE0-D3(BJ)": 42.7, "r²SCAN-D4": 55.8}, {"member": "NiCl2 + CH3C(O)OH → Ni(CH3C(O)O)Cl + HCl (NiCl2 as a triplet) (Ni(CH3C(O)O)Cl as a triplet)", "note": "Its own record has doubts.", "ωB97M-V": -7.0, "PW6B95-D3(BJ)": -3.8, "PBE0-D3(BJ)": -0.8, "r²SCAN-D4": -2.5}, {"member": "NiCl2 + CH3CH(CH3)OH → Ni(CH3CH(CH3)O)Cl + HCl (NiCl2 as a triplet) (Ni(CH3CH(CH3)O)Cl as a triplet)", "note": "Its own record has doubts.", "ωB97M-V": 53.0, "PW6B95-D3(BJ)": 49.6, "PBE0-D3(BJ)": 50.3, "r²SCAN-D4": 41.8}, {"member": "NiCl2 + CH3CH2OH → Ni(CH3CH2O)Cl + HCl (NiCl2 as a triplet) (Ni(CH3CH2O)Cl as a triplet)", "note": "Its own record has doubts.", "ωB97M-V": 53.5, "PW6B95-D3(BJ)": 50.3, "PBE0-D3(BJ)": 51.0, "r²SCAN-D4": 42.1}, {"member": "NiCl2 + CH3OH → Ni(CH3O)Cl + HCl (NiCl2 as a triplet) (Ni(CH3O)Cl as a triplet)", "note": "Its own record has doubts.", "ωB97M-V": 56.5, "PW6B95-D3(BJ)": 52.3, "PBE0-D3(BJ)": 53.9, "r²SCAN-D4": 45.5}, {"member": "NiCl2 + CH3SH → Ni(CH3S)Cl + HCl (NiCl2 as a triplet) (Ni(CH3S)Cl as a triplet)", "note": "Its own record has doubts.", "ωB97M-V": 37.5, "PW6B95-D3(BJ)": 31.7, "PBE0-D3(BJ)": 27.8, "r²SCAN-D4": 27.2}, {"member": "NiCl2 + Ga(CH3)3 → Ni(CH3)Cl + Ga(CH3)2Cl (NiCl2 as a triplet) (Ni(CH3)Cl as a triplet)", "note": "Its own record has doubts.", "ωB97M-V": 7.2, "PW6B95-D3(BJ)": 7.8, "PBE0-D3(BJ)": 5.9, "r²SCAN-D4": 13.9}, {"member": "NiCl2 + GeH4 → NiHCl + GeH3Cl (NiCl2 as a triplet) (NiHCl as a triplet)", "note": "Its own record has doubts.", "ωB97M-V": 76.1, "PW6B95-D3(BJ)": 82.1, "PBE0-D3(BJ)": 79.3, "r²SCAN-D4": 93.7}, {"member": "NiCl2 + H2O2 → Ni(OOH)Cl + HCl (NiCl2 as a triplet) (Ni(OOH)Cl as a triplet)", "note": "Its own record has doubts.", "ωB97M-V": 40.6, "PW6B95-D3(BJ)": 40.5, "PBE0-D3(BJ)": 43.7, "r²SCAN-D4": 28.1}, {"member": "NiCl2 + HBr → NiBrCl + HCl (NiCl2 as a triplet) (NiBrCl as a triplet)", "note": "Its own record has doubts.", "ωB97M-V": -12.6, "PW6B95-D3(BJ)": -14.3, "PBE0-D3(BJ)": -14.5, "r²SCAN-D4": -13.8}, {"member": "NiCl2 + HCOOH → Ni(HCOO)Cl + HCl (NiCl2 as a triplet) (Ni(HCOO)Cl as a triplet)", "note": "Its own record has doubts.", "ωB97M-V": 0.9, "PW6B95-D3(BJ)": 4.7, "PBE0-D3(BJ)": 7.9, "r²SCAN-D4": 6.9}, {"member": "NiCl2 + HI → NiClI + HCl (NiCl2 as a triplet) (NiClI as a triplet)", "note": "Its own record has doubts.", "ωB97M-V": -15.5, "PW6B95-D3(BJ)": -20.6, "PBE0-D3(BJ)": -21.4, "r²SCAN-D4": -22.3}, {"member": "NiCl2 + HN(CH3)2 → Ni(N(CH3)2)Cl + HCl (NiCl2 as a triplet) (Ni(N(CH3)2)Cl as a triplet)", "note": "Its own record has doubts.", "ωB97M-V": 60.0, "PW6B95-D3(BJ)": 54.9, "PBE0-D3(BJ)": 51.9, "r²SCAN-D4": 48.6}, {"member": "NiCl2 + In(CH3)3 → Ni(CH3)Cl + In(CH3)2Cl (NiCl2 as a triplet) (Ni(CH3)Cl as a triplet)", "note": "Its own record has doubts.", "ωB97M-V": -4.4, "PW6B95-D3(BJ)": -4.8, "PBE0-D3(BJ)": -6.6, "r²SCAN-D4": -0.4}, {"member": "NiCl2 + N2H4 → Ni(NH2NH)Cl + HCl (NiCl2 as a triplet) (Ni(NH2NH)Cl as a triplet)", "note": "Its own record has doubts.", "ωB97M-V": 49.9, "PW6B95-D3(BJ)": 48.5, "PBE0-D3(BJ)": 48.7, "r²SCAN-D4": 39.3}, {"member": "NiCl2 + PH3 → Ni(PH2)Cl + HCl (NiCl2 as a triplet) (Ni(PH2)Cl as a triplet)", "note": "Its own record has doubts.", "ωB97M-V": 91.8, "PW6B95-D3(BJ)": 85.5, "PBE0-D3(BJ)": 78.7, "r²SCAN-D4": 79.9}, {"member": "NiCl2 + Si(CH3)3(N(CH3)2) → Ni(N(CH3)2)Cl + SiCl(CH3)3 (NiCl2 as a triplet) (Ni(N(CH3)2)Cl as a triplet)", "note": "Its own record has doubts.", "ωB97M-V": 4.9, "PW6B95-D3(BJ)": -4.1, "PBE0-D3(BJ)": -7.1, "r²SCAN-D4": -10.4}, {"member": "NiCl2 + Si2Cl6 → Ni(SiCl3)Cl + SiCl4 (NiCl2 as a triplet)", "note": "Its own record has doubts.", "ωB97M-V": 4.6, "PW6B95-D3(BJ)": 6.7, "PBE0-D3(BJ)": 20.2, "r²SCAN-D4": -11.1}, {"member": "NiCl2 + Si2H6 → Ni(SiH3)Cl + SiH3Cl (NiCl2 as a triplet) (Ni(SiH3)Cl as a triplet)", "note": "Its own record has doubts.", "ωB97M-V": 30.3, "PW6B95-D3(BJ)": 35.4, "PBE0-D3(BJ)": 36.6, "r²SCAN-D4": 40.8}, {"member": "NiCl2 + Si2H6 → NiHCl + SiH3SiH2Cl (NiCl2 as a triplet) (NiHCl as a triplet)", "note": "Its own record has doubts.", "ωB97M-V": 55.8, "PW6B95-D3(BJ)": 63.3, "PBE0-D3(BJ)": 59.9, "r²SCAN-D4": 73.3}, {"member": "NiCl2 + SiH(CH3)3 → NiHCl + SiCl(CH3)3 (NiCl2 as a triplet) (NiHCl as a triplet)", "note": "Its own record has doubts.", "ωB97M-V": 25.7, "PW6B95-D3(BJ)": 35.1, "PBE0-D3(BJ)": 30.5, "r²SCAN-D4": 42.7}, {"member": "NiCl2 + SiH2Cl2 → Ni(SiHCl2)Cl + HCl (NiCl2 as a triplet)", "note": "Its own record has doubts.", "ωB97M-V": 96.0, "PW6B95-D3(BJ)": 91.4, "PBE0-D3(BJ)": 96.7, "r²SCAN-D4": 75.8}, {"member": "NiCl2 + SiH2Cl2 → NiHCl + SiHCl3 (NiCl2 as a triplet) (NiHCl as a triplet)", "note": "Its own record has doubts.", "ωB97M-V": 46.8, "PW6B95-D3(BJ)": 55.1, "PBE0-D3(BJ)": 51.1, "r²SCAN-D4": 62.6}, {"member": "NiCl2 + SiH2I2 → NiClI + SiH2ClI (NiCl2 as a triplet) (NiClI as a triplet)", "ωB97M-V": -31.0, "PW6B95-D3(BJ)": -32.5, "PBE0-D3(BJ)": -30.5, "r²SCAN-D4": -36.4}, {"member": "NiCl2 + SiH3N(CH3)2 → Ni(N(CH3)2)Cl + SiH3Cl (NiCl2 as a triplet) (Ni(N(CH3)2)Cl as a triplet)", "note": "Its own record has doubts.", "ωB97M-V": 20.4, "PW6B95-D3(BJ)": 12.7, "PBE0-D3(BJ)": 9.9, "r²SCAN-D4": 6.3}, {"member": "NiCl2 + SiH4 → Ni(SiH3)Cl + HCl (NiCl2 as a triplet) (Ni(SiH3)Cl as a triplet)", "note": "Its own record has doubts.", "ωB97M-V": 123.1, "PW6B95-D3(BJ)": 122.3, "PBE0-D3(BJ)": 114.5, "r²SCAN-D4": 126.3}, {"member": "NiCl2 + SiHCl3 → Ni(SiCl3)Cl + HCl (NiCl2 as a triplet)", "note": "Its own record has doubts.", "ωB97M-V": 99.6, "PW6B95-D3(BJ)": 93.8, "PBE0-D3(BJ)": 99.2, "r²SCAN-D4": 78.3}, {"member": "NiCl2 + Zn(C2H5)2 → Ni(C2H5)Cl + Zn(C2H5)Cl (NiCl2 as a triplet)", "note": "Its own record has doubts.", "ωB97M-V": -14.9, "PW6B95-D3(BJ)": -20.9, "PBE0-D3(BJ)": -13.2, "r²SCAN-D4": -37.9}], "agreement": {"margin": 4.0, "all methods": {"on_each_member's_sign": {"agree": 31, "disagree": 2, "too_close_to_tell": 3}, "on_each_pair's_order": {"agree": 526, "disagree": 40, "too_close_to_tell": 64}}, "PW6B95-D3(BJ) against ωB97M-V": {"on_each_member's_sign": {"agree": 33, "disagree": 1, "too_close_to_tell": 2}, "on_each_pair's_order": {"agree": 566, "disagree": 6, "too_close_to_tell": 58}, "mean_difference": -0.694, "mean_absolute_difference_as_percent_of_the_mean_size": 11.2, "mean_absolute_difference_in_changes_between_members_as_percent_of_their_mean_size": 12.2}, "PBE0-D3(BJ) against ωB97M-V": {"on_each_member's_sign": {"agree": 33, "disagree": 1, "too_close_to_tell": 2}, "on_each_pair's_order": {"agree": 565, "disagree": 7, "too_close_to_tell": 58}, "mean_difference": -0.908, "mean_absolute_difference_as_percent_of_the_mean_size": 12.1, "mean_absolute_difference_in_changes_between_members_as_percent_of_their_mean_size": 14.5}, "r²SCAN-D4 against ωB97M-V": {"on_each_member's_sign": {"agree": 31, "disagree": 2, "too_close_to_tell": 3}, "on_each_pair's_order": {"agree": 535, "disagree": 33, "too_close_to_tell": 62}, "mean_difference": -3.55, "mean_absolute_difference_as_percent_of_the_mean_size": 30.4, "mean_absolute_difference_in_changes_between_members_as_percent_of_their_mean_size": 30.6}}}, {"quantity": "the enthalpy of the fastest path's highest saddle over the free reactants at 298 K, in kJ/mol", "methods_and_checks": ["Single points in def2-TZVPD in PySCF, on ωB97X-D3(BJ) structures (or in a few cases ωB97X-V's) that the learned potential OrbMol-v2 proposed, with harmonic thermal terms. Each is one reaction of free molecules in the gas, which was listed by rule, and the pair may react faster in another way. Against measurements on small molecules, ωB97M-V missed three of our five marks. Its reaction enthalpies are off by 7 kJ/mol on average (8%) in 27 cases with no transition metal, which passed, and by 20 (24%) in 14 with one, which missed. Its 16 rates of abstraction are off threefold on average, which passed. Its 12 other rates are off twentyfold, and their changes between like cases by 106%, which missed. The worst are its only two of transition metals: Ti(NMe2)4 with NH3 is ten million times too slow, for no known reason, and Fe(CO)4 with H2, which changes spin, 20,000 times too fast. Its 20 activation energies are off by 7 kJ/mol (42%), which missed. In that order CCSD(T), which lacks that Ti case, is off by 6%, 16%, elevenfold, eightfold and 21%. Four more cases have no calculated rate. Nearly all the rates are of silanes and germanes, and none is of Mo, W, Ru, Rh or Ir, nor of an exchange between centres, a silylation, an addition to an oxo or a transfer of O."], "members": [{"member": "NiCl2 + CH3C(O)OH → Ni(CH3C(O)O)Cl + HCl (NiCl2 as a triplet) (Ni(CH3C(O)O)Cl as a triplet)", "note": "Its own record has doubts.", "ωB97M-V": -35.9, "PW6B95-D3(BJ)": -33.1, "PBE0-D3(BJ)": -38.7, "r²SCAN-D4": -47.6}, {"member": "NiCl2 + GeH4 → NiHCl + GeH3Cl (NiCl2 as a triplet) (NiHCl as a triplet)", "note": "Its own record has doubts.", "ωB97M-V": 65.3, "PW6B95-D3(BJ)": 61.8, "PBE0-D3(BJ)": 56.3, "r²SCAN-D4": 57.7}, {"member": "NiCl2 + HBr → NiBrCl + HCl (NiCl2 as a triplet) (NiBrCl as a triplet)", "note": "Its own record has doubts.", "ωB97M-V": -23.2, "PW6B95-D3(BJ)": -28.6, "PBE0-D3(BJ)": -39.2, "r²SCAN-D4": -41.2}, {"member": "NiCl2 + HCOOH → Ni(HCOO)Cl + HCl (NiCl2 as a triplet) (Ni(HCOO)Cl as a triplet)", "note": "Its own record has doubts.", "ωB97M-V": -23.6, "PW6B95-D3(BJ)": -20.7, "PBE0-D3(BJ)": -26.7, "r²SCAN-D4": -34.1}, {"member": "NiCl2 + HI → NiClI + HCl (NiCl2 as a triplet) (NiClI as a triplet)", "note": "Its own record has doubts.", "ωB97M-V": -18.8, "PW6B95-D3(BJ)": -28.5, "PBE0-D3(BJ)": -39.1, "r²SCAN-D4": -41.3}, {"member": "NiCl2 + HN(CH3)2 → Ni(N(CH3)2)Cl + HCl (NiCl2 as a triplet) (Ni(N(CH3)2)Cl as a triplet)", "note": "Its own record has doubts.", "ωB97M-V": 51.1, "PW6B95-D3(BJ)": 45.8, "PBE0-D3(BJ)": 37.2, "r²SCAN-D4": 28.8}, {"member": "NiCl2 + PH3 → Ni(PH2)Cl + HCl (NiCl2 as a triplet) (Ni(PH2)Cl as a triplet)", "note": "Its own record has doubts.", "ωB97M-V": 78.6, "PW6B95-D3(BJ)": 73.0, "PBE0-D3(BJ)": 56.3, "r²SCAN-D4": 62.1}, {"member": "NiCl2 + Si(CH3)3(N(CH3)2) → Ni(N(CH3)2)Cl + SiCl(CH3)3 (NiCl2 as a triplet) (Ni(N(CH3)2)Cl as a triplet)", "note": "Its own record has doubts.", "ωB97M-V": 24.7, "PW6B95-D3(BJ)": 17.9, "PBE0-D3(BJ)": 18.9, "r²SCAN-D4": 13.5}, {"member": "NiCl2 + Si2Cl6 → Ni(SiCl3)Cl + SiCl4 (NiCl2 as a triplet)", "note": "Its own record has doubts.", "ωB97M-V": 70.4, "PW6B95-D3(BJ)": 52.7, "PBE0-D3(BJ)": 63.2, "r²SCAN-D4": 50.7}, {"member": "NiCl2 + Si2H6 → Ni(SiH3)Cl + SiH3Cl (NiCl2 as a triplet) (Ni(SiH3)Cl as a triplet)", "note": "Its own record has doubts.", "ωB97M-V": 47.2, "PW6B95-D3(BJ)": 36.1, "PBE0-D3(BJ)": 35.4, "r²SCAN-D4": 16.8}, {"member": "NiCl2 + Si2H6 → NiHCl + SiH3SiH2Cl (NiCl2 as a triplet) (NiHCl as a triplet)", "note": "Its own record has doubts.", "ωB97M-V": 36.2, "PW6B95-D3(BJ)": 25.6, "PBE0-D3(BJ)": 23.6, "r²SCAN-D4": 19.3}, {"member": "NiCl2 + SiH(CH3)3 → NiHCl + SiCl(CH3)3 (NiCl2 as a triplet) (NiHCl as a triplet)", "note": "Its own record has doubts.", "ωB97M-V": 30.9, "PW6B95-D3(BJ)": 29.5, "PBE0-D3(BJ)": 22.4, "r²SCAN-D4": 22.3}, {"member": "NiCl2 + SiH2Cl2 → Ni(SiHCl2)Cl + HCl (NiCl2 as a triplet)", "note": "Its own record has doubts.", "ωB97M-V": 76.5, "PW6B95-D3(BJ)": 69.6, "PBE0-D3(BJ)": 63.0, "r²SCAN-D4": 17.6}, {"member": "NiCl2 + SiH2Cl2 → NiHCl + SiHCl3 (NiCl2 as a triplet) (NiHCl as a triplet)", "note": "Its own record has doubts.", "ωB97M-V": 32.5, "PW6B95-D3(BJ)": 31.3, "PBE0-D3(BJ)": 30.7, "r²SCAN-D4": 30.4}, {"member": "NiCl2 + SiH2I2 → NiClI + SiH2ClI (NiCl2 as a triplet) (NiClI as a triplet)", "ωB97M-V": 5.4, "PW6B95-D3(BJ)": -10.6, "PBE0-D3(BJ)": -3.4, "r²SCAN-D4": 0.5}, {"member": "NiCl2 + SiH3N(CH3)2 → Ni(N(CH3)2)Cl + SiH3Cl (NiCl2 as a triplet) (Ni(N(CH3)2)Cl as a triplet)", "note": "Its own record has doubts.", "ωB97M-V": 7.5, "PW6B95-D3(BJ)": 0.3, "PBE0-D3(BJ)": -2.4, "r²SCAN-D4": -6.8}, {"member": "NiCl2 + SiH4 → Ni(SiH3)Cl + HCl (NiCl2 as a triplet) (Ni(SiH3)Cl as a triplet)", "note": "Its own record has doubts.", "ωB97M-V": 110.1, "PW6B95-D3(BJ)": 102.6, "PBE0-D3(BJ)": 87.4, "r²SCAN-D4": 88.8}, {"member": "NiCl2 + SiHCl3 → Ni(SiCl3)Cl + HCl (NiCl2 as a triplet)", "note": "Its own record has doubts.", "ωB97M-V": 90.7, "PW6B95-D3(BJ)": 84.7, "PBE0-D3(BJ)": 78.1, "r²SCAN-D4": 29.9}], "agreement": {"margin": 4.0, "all methods": {"on_each_member's_sign": {"agree": 16, "disagree": 2}, "on_each_pair's_order": {"agree": 121, "disagree": 15, "too_close_to_tell": 17}}, "PW6B95-D3(BJ) against ωB97M-V": {"on_each_member's_sign": {"agree": 16, "disagree": 1, "too_close_to_tell": 1}, "on_each_pair's_order": {"agree": 143, "disagree": 2, "too_close_to_tell": 8}, "mean_difference": -6.46, "mean_absolute_difference_as_percent_of_the_mean_size": 15.4, "mean_absolute_difference_in_changes_between_members_as_percent_of_their_mean_size": 12.2}, "PBE0-D3(BJ) against ωB97M-V": {"on_each_member's_sign": {"agree": 16, "disagree": 0, "too_close_to_tell": 2}, "on_each_pair's_order": {"agree": 138, "disagree": 2, "too_close_to_tell": 13}, "mean_difference": -11.3, "mean_absolute_difference_as_percent_of_the_mean_size": 24.5, "mean_absolute_difference_in_changes_between_members_as_percent_of_their_mean_size": 14.3}, "r²SCAN-D4 against ωB97M-V": {"on_each_member's_sign": {"agree": 16, "disagree": 1, "too_close_to_tell": 1}, "on_each_pair's_order": {"agree": 126, "disagree": 12, "too_close_to_tell": 15}, "mean_difference": -19.9, "mean_absolute_difference_as_percent_of_the_mean_size": 43.2, "mean_absolute_difference_in_changes_between_members_as_percent_of_their_mean_size": 32.1}}}]}